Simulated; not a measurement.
{"material": "amorphous Al₅₅Si₄₅ oxynitride with 33% N", "family": "silicate, aluminate and oxynitride glasses", "design": {"Al": 55, "Mg": 0, "Sr": 0, "La": 0, "Y": 0, "Sc": 0, "Ta": 0, "Ti": 0, "nitrogen": 33}, "nominal_atomic_percent": {"Al": 22.17, "Si": 18.14, "O": 39.99, "N": 19.7}, "method": "One small cell of this glass, which a learned potential quenched from the melt. r²SCAN in the DFT code relaxed the atoms without spin, in a cell whose volume the potential had set, and HSE06 was run on the result. A gap lies between a cell's highest filled and lowest empty levels at Γ, so tail and defect states count. The formation energy is from the elements' crystals and O₂ and N₂ molecules, with no correction. The quench is many orders of magnitude faster than any real melt's, and the glass has no hydrogen or pores, so a deposited film may be denser or lighter. This composition may crystallise, unmix or lose nitrogen when it is really melted.", "check_against_measurements": "None of these values has been checked against measurements.", "atoms_in_the_cell": {"Al": 18, "N": 16, "O": 31, "Si": 14}, "shows_crystalline_order": false, "formation_energy_ev_per_atom": -2.29, "r2scan_gap_ev": 3.38, "hse06_gap_ev": 4.282, "relaxation": {"converged": true, "steps": 7, "energy_change_ev": -0.142, "largest_force_left_ev_per_angstrom": 0.032}, "structure_from_the_learned_potential": {"cubic_cell_side_angstrom": 9.8, "positions_angstrom": {"Al": [[0.447, 3.904, 4.407], [6.861, 0.782, 6.549], [7.375, 6.969, 1.3], [6.25, 9.608, 8.883], [7.827, 3.859, 6.983], [3.089, 5.286, 7.221], [5.255, 4.155, 2.564], [4.322, 1.396, 6.969], [0.106, 1.499, 3.111], [4.814, 8.069, 7.089], [1.382, 1.124, 8.436], [5.177, 1.119, 3.761], [5.731, 7.524, 3.825], [9.345, 1.3, 5.93], [7.81, 5.649, 4.159], [9.445, 1.531, 0.573], [5.343, 5.316, 5.422], [1.89, 3.585, 2.064]], "N": [[6.593, 8.221, 2.359], [9.506, 5.484, 4.72], [2.234, 8.758, 4.75], [2.117, 4.411, 8.519], [6.069, 6.161, 0.222], [4.64, 7.166, 5.411], [2.12, 3.698, 3.891], [9.192, 7.453, 0.883], [1.32, 5.391, 1.838], [6.651, 8.678, 7.224], [1.962, 6.349, 6.175], [9.039, 0.187, 2.133], [4.041, 4.185, 6.014], [9.377, 2.384, 4.548], [0.99, 0.625, 6.757], [0.681, 0.147, 9.74]], "O": [[7.126, 4.118, 8.5], [9.374, 4.917, 9.786], [5.897, 5.536, 3.629], [6.276, 3.679, 1.273], [6.618, 1.1, 2.864], [8.259, 9.691, 5.601], [4.903, 8.552, 9.14], [8.233, 5.649, 2.318], [4.206, 6.536, 7.993], [7.012, 4.761, 5.704], [4.627, 3.954, 9.042], [3.755, 4.761, 1.975], [5.753, 1.231, 7.981], [7.265, 0.294, 0.374], [0.231, 2.72, 1.785], [4.656, 2.86, 3.7], [5.521, 1.092, 5.495], [3.076, 1.886, 8.258], [3.617, 9.459, 6.909], [2.743, 2.689, 0.83], [7.286, 7.315, 4.853], [3.407, 6.989, 0.752], [8.026, 2.104, 6.851], [0.198, 2.544, 8.864], [1.662, 8.495, 2.07], [9.563, 4.685, 7.217], [9.142, 7.323, 6.703], [3.156, 6.789, 3.418], [3.125, 1.666, 5.54], [4.125, 9.62, 3.154], [1.786, 1.027, 3.151]], "Si": [[0.292, 8.877, 1.181], [6.092, 4.445, 9.656], [2.492, 9.401, 3.162], [2.322, 0.147, 5.926], [2.824, 6.096, 1.982], [9.624, 5.862, 1.308], [7.879, 8.178, 6.141], [7.312, 9.736, 2.017], [4.67, 6.988, 9.557], [3.189, 3.262, 9.216], [3.375, 3.192, 4.802], [0.27, 6.079, 6.151], [0.464, 4.179, 8.683], [2.908, 7.196, 4.992]]}}, "structure_relaxed_by_dft": {"cubic_cell_side_angstrom": 9.8, "positions_angstrom": {"Al": [[0.435, 3.906, 4.403], [6.859, 0.759, 6.539], [7.359, 6.979, 1.309], [6.203, 9.574, 8.858], [7.852, 3.831, 6.999], [3.087, 5.272, 7.217], [5.253, 4.154, 2.558], [4.327, 1.381, 6.952], [9.799, 1.529, 3.151], [4.801, 8.059, 7.095], [1.402, 1.104, 8.398], [5.16, 1.137, 3.733], [5.752, 7.467, 3.839], [9.334, 1.318, 5.923], [7.837, 5.633, 4.153], [9.6, 1.59, 0.6], [5.371, 5.289, 5.455], [1.927, 3.625, 2.081]], "N": [[6.578, 8.214, 2.396], [9.54, 5.513, 4.686], [2.261, 8.723, 4.736], [2.141, 4.423, 8.53], [6.063, 6.153, 0.221], [4.654, 7.142, 5.422], [2.115, 3.692, 3.92], [9.172, 7.475, 0.902], [1.323, 5.425, 1.872], [6.639, 8.668, 7.203], [1.978, 6.313, 6.145], [9.013, 0.249, 2.067], [4.061, 4.171, 6.034], [9.256, 2.454, 4.568], [0.998, 0.653, 6.713], [0.722, 0.173, 9.738]], "O": [[7.146, 4.096, 8.518], [9.41, 4.952, 9.788], [5.912, 5.512, 3.648], [6.297, 3.676, 1.287], [6.617, 1.116, 2.86], [8.266, 9.681, 5.601], [4.845, 8.522, 9.083], [8.228, 5.635, 2.306], [4.22, 6.498, 7.974], [7.041, 4.754, 5.727], [4.645, 3.945, 9.072], [3.747, 4.749, 1.973], [5.747, 1.21, 7.96], [7.153, 0.173, 0.38], [0.27, 2.756, 1.85], [4.662, 2.882, 3.705], [5.529, 1.053, 5.47], [3.091, 1.901, 8.246], [3.603, 9.46, 6.889], [2.725, 2.689, 0.833], [7.307, 7.292, 4.862], [3.393, 6.96, 0.722], [8.032, 2.065, 6.906], [0.233, 2.573, 8.875], [1.638, 8.531, 2.057], [9.588, 4.683, 7.204], [9.167, 7.328, 6.704], [3.234, 6.788, 3.395], [3.152, 1.661, 5.528], [4.03, 9.769, 3.061], [1.631, 0.99, 3.356]], "Si": [[0.271, 8.902, 1.16], [6.109, 4.439, 9.672], [2.437, 9.435, 3.162], [2.323, 0.15, 5.884], [2.833, 6.102, 1.976], [9.632, 5.893, 1.321], [7.89, 8.165, 6.146], [7.282, 9.74, 2.003], [4.66, 6.963, 9.539], [3.198, 3.257, 9.227], [3.384, 3.196, 4.809], [0.279, 6.088, 6.131], [0.488, 4.203, 8.682], [2.923, 7.169, 4.969]]}}, "run_times": ["a learned potential's quench at 7 K/ps in LAMMPS, 4 melts to a run, 4 runs (399 to 402 atoms): 4,007 to 4,403 s each on 4 vCPUs (AMD EPYC).", "a learned potential's quench of 6 small cells in LAMMPS (82 atoms): 211 s on 4 vCPUs (AMD EPYC).", "r²SCAN relaxation, 6 runs (79 to 82 atoms): 27 to 57 s each on 16 vCPUs (Intel Xeon).", "r²SCAN single point, 6 runs (79 to 82 atoms): 7 to 25 s each on 16 vCPUs (Intel Xeon).", "HSE06 single point, 6 runs (79 to 82 atoms): 21 to 45 s each on 16 vCPUs (Intel Xeon)."]}